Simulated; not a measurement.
{"series": "On MgF₂(110), one Mg atom takes one NH₃ after another", "what_changes": "their number", "about": "These values are gathered from the members' own records, and the series may have further members that aren't given here. A pair of members is compared in the methods that have both. The methods disagree on it if two put it in opposite orders, each by more than any stated margin, and it's otherwise too close to tell if one is within that margin. Signs are counted likewise. A percentage is null where the mean size is within the margin. Agreement between methods doesn't show that they're right.", "quantities": [{"quantity": "the energy to take up the last ligand, in eV", "methods_and_checks": ["A model of a step in thermal atomic layer etching. Materials and reagents are varied systematically, so this pair needn't be a known or workable etch. Each value is the energy of its equation's right side less the left, so a large positive one is a very unfavourable step. What isn't in square brackets is a gas. Each gas is the one written molecule, though some would condense or form dimers, as those of Al and Ga do strongly. Plane-wave PAW DFT, with no zero-point terms. Learned potentials proposed the structures, r²SCAN+rVV10 converged them, and any other method is a single point on those. RPBE has no dispersion term, so can put a state that dispersion binds, as it does a large adsorbed molecule, far too high. This sort of step hasn't been checked against measurements on surfaces. With two or more ligands on the atom, one search alone can miss a far lower form. "], "members": [{"member": "1", "note": "[surface] + NH₃ → [Mg with 1 NH₃].", "r²SCAN+rVV10": -1.41, "HSE06-D3(BJ)": -1.37, "rev-vdW-DF2": -1.29, "RPBE": -0.89, "ωB97M-V": -1.37}, {"member": "2", "note": "[Mg with 1 NH₃] + NH₃ → [Mg with 2 NH₃]. By a learned potential, the surface with 2 NH₃ on its Mg atom is metastable by about 1.2 eV.", "r²SCAN+rVV10": -0.1, "HSE06-D3(BJ)": -0.03, "rev-vdW-DF2": -0.08, "RPBE": 0.21, "ωB97M-V": -0.1}], "agreement": {"margin": 0.03, "all methods but RPBE": {"on_each_member's_sign": {"agree": 1, "disagree": 0, "too_close_to_tell": 1}, "on_each_pair's_order": {"agree": 1, "disagree": 0}}, "all methods": {"on_each_member's_sign": {"agree": 1, "disagree": 1}, "on_each_pair's_order": {"agree": 1, "disagree": 0}}, "HSE06-D3(BJ) against r²SCAN+rVV10": {"on_each_member's_sign": {"agree": 1, "disagree": 0, "too_close_to_tell": 1}, "on_each_pair's_order": {"agree": 1, "disagree": 0}, "mean_difference": 0.055, "mean_absolute_difference_as_percent_of_the_mean_size": 7.3, "mean_absolute_difference_in_changes_between_members_as_percent_of_their_mean_size": 2.3}, "rev-vdW-DF2 against r²SCAN+rVV10": {"on_each_member's_sign": {"agree": 2, "disagree": 0}, "on_each_pair's_order": {"agree": 1, "disagree": 0}, "mean_difference": 0.07, "mean_absolute_difference_as_percent_of_the_mean_size": 9.3, "mean_absolute_difference_in_changes_between_members_as_percent_of_their_mean_size": 7.6}, "ωB97M-V against r²SCAN+rVV10": {"on_each_member's_sign": {"agree": 2, "disagree": 0}, "on_each_pair's_order": {"agree": 1, "disagree": 0}, "mean_difference": 0.02, "mean_absolute_difference_as_percent_of_the_mean_size": 2.6, "mean_absolute_difference_in_changes_between_members_as_percent_of_their_mean_size": 3.1}, "RPBE against r²SCAN+rVV10": {"on_each_member's_sign": {"agree": 1, "disagree": 1}, "on_each_pair's_order": {"agree": 1, "disagree": 0}, "mean_difference": 0.415, "mean_absolute_difference_as_percent_of_the_mean_size": 55.0, "mean_absolute_difference_in_changes_between_members_as_percent_of_their_mean_size": 16.0}}}, {"quantity": "the energy for the atom to leave with its ligands, in eV", "methods_and_checks": ["A model of a step in thermal atomic layer etching. Materials and reagents are varied systematically, so this pair needn't be a known or workable etch. Each value is the energy of its equation's right side less the left, so a large positive one is a very unfavourable step. What isn't in square brackets is a gas. Each gas is the one written molecule, though some would condense or form dimers, as those of Al and Ga do strongly. Plane-wave PAW DFT, with no zero-point terms. Learned potentials proposed the structures, r²SCAN+rVV10 converged them, and any other method is a single point on those. RPBE has no dispersion term, so can put a state that dispersion binds, as it does a large adsorbed molecule, far too high. This sort of step hasn't been checked against measurements on surfaces. With two or more ligands on the atom, one search alone can miss a far lower form. "], "members": [{"member": "1", "note": "[Mg with 1 NH₃] → [vacancy] + MgF₂(NH₃). In r²SCAN+rVV10 the vacancy can heal by 1.0 eV.", "r²SCAN+rVV10": 6.34, "HSE06-D3(BJ)": 6.07, "rev-vdW-DF2": 5.54, "RPBE": 4.23, "ωB97M-V": 6.1}, {"member": "2", "note": "[Mg with 2 NH₃] → [vacancy] + MgF₂(NH₃)₂. By a learned potential, the surface with 2 NH₃ on its Mg atom is metastable by about 1.2 eV. In r²SCAN+rVV10 the vacancy can heal by 1.0 eV.", "r²SCAN+rVV10": 5.41, "HSE06-D3(BJ)": 5.11, "rev-vdW-DF2": 4.7, "RPBE": 3.26, "ωB97M-V": 5.21}], "agreement": {"margin": 0.03, "all methods but RPBE": {"on_each_member's_sign": {"agree": 2, "disagree": 0}, "on_each_pair's_order": {"agree": 1, "disagree": 0}}, "all methods": {"on_each_member's_sign": {"agree": 2, "disagree": 0}, "on_each_pair's_order": {"agree": 1, "disagree": 0}}, "HSE06-D3(BJ) against r²SCAN+rVV10": {"on_each_member's_sign": {"agree": 2, "disagree": 0}, "on_each_pair's_order": {"agree": 1, "disagree": 0}, "mean_difference": -0.285, "mean_absolute_difference_as_percent_of_the_mean_size": 4.9, "mean_absolute_difference_in_changes_between_members_as_percent_of_their_mean_size": 3.2}, "rev-vdW-DF2 against r²SCAN+rVV10": {"on_each_member's_sign": {"agree": 2, "disagree": 0}, "on_each_pair's_order": {"agree": 1, "disagree": 0}, "mean_difference": -0.755, "mean_absolute_difference_as_percent_of_the_mean_size": 12.9, "mean_absolute_difference_in_changes_between_members_as_percent_of_their_mean_size": 9.7}, "ωB97M-V against r²SCAN+rVV10": {"on_each_member's_sign": {"agree": 2, "disagree": 0}, "on_each_pair's_order": {"agree": 1, "disagree": 0}, "mean_difference": -0.22, "mean_absolute_difference_as_percent_of_the_mean_size": 3.7, "mean_absolute_difference_in_changes_between_members_as_percent_of_their_mean_size": 4.3}, "RPBE against r²SCAN+rVV10": {"on_each_member's_sign": {"agree": 2, "disagree": 0}, "on_each_pair's_order": {"agree": 1, "disagree": 0}, "mean_difference": -2.13, "mean_absolute_difference_as_percent_of_the_mean_size": 36.3, "mean_absolute_difference_in_changes_between_members_as_percent_of_their_mean_size": 4.3}}}, {"quantity": "the energy of the whole removal from this site, in eV", "methods_and_checks": ["A model of a step in thermal atomic layer etching. Materials and reagents are varied systematically, so this pair needn't be a known or workable etch. Each value is the energy of its equation's right side less the left, so a large positive one is a very unfavourable step. What isn't in square brackets is a gas. Each gas is the one written molecule, though some would condense or form dimers, as those of Al and Ga do strongly. Plane-wave PAW DFT, with no zero-point terms. Learned potentials proposed the structures, r²SCAN+rVV10 converged them, and any other method is a single point on those. RPBE has no dispersion term, so can put a state that dispersion binds, as it does a large adsorbed molecule, far too high. This sort of step hasn't been checked against measurements on surfaces. With two or more ligands on the atom, one search alone can miss a far lower form. "], "members": [{"member": "1", "note": "[surface] + NH₃ → [vacancy] + MgF₂(NH₃). In r²SCAN+rVV10 the vacancy can heal by 1.0 eV.", "r²SCAN+rVV10": 4.93, "HSE06-D3(BJ)": 4.7, "rev-vdW-DF2": 4.25, "RPBE": 3.33, "ωB97M-V": 4.73}, {"member": "2", "note": "[surface] + 2 NH₃ → [vacancy] + MgF₂(NH₃)₂. In r²SCAN+rVV10 the vacancy can heal by 1.0 eV.", "r²SCAN+rVV10": 3.9, "HSE06-D3(BJ)": 3.72, "rev-vdW-DF2": 3.33, "RPBE": 2.57, "ωB97M-V": 3.75}], "agreement": {"margin": 0.03, "all methods but RPBE": {"on_each_member's_sign": {"agree": 2, "disagree": 0}, "on_each_pair's_order": {"agree": 1, "disagree": 0}}, "all methods": {"on_each_member's_sign": {"agree": 2, "disagree": 0}, "on_each_pair's_order": {"agree": 1, "disagree": 0}}, "HSE06-D3(BJ) against r²SCAN+rVV10": {"on_each_member's_sign": {"agree": 2, "disagree": 0}, "on_each_pair's_order": {"agree": 1, "disagree": 0}, "mean_difference": -0.205, "mean_absolute_difference_as_percent_of_the_mean_size": 4.6, "mean_absolute_difference_in_changes_between_members_as_percent_of_their_mean_size": 4.9}, "rev-vdW-DF2 against r²SCAN+rVV10": {"on_each_member's_sign": {"agree": 2, "disagree": 0}, "on_each_pair's_order": {"agree": 1, "disagree": 0}, "mean_difference": -0.625, "mean_absolute_difference_as_percent_of_the_mean_size": 14.2, "mean_absolute_difference_in_changes_between_members_as_percent_of_their_mean_size": 10.7}, "ωB97M-V against r²SCAN+rVV10": {"on_each_member's_sign": {"agree": 2, "disagree": 0}, "on_each_pair's_order": {"agree": 1, "disagree": 0}, "mean_difference": -0.175, "mean_absolute_difference_as_percent_of_the_mean_size": 4.0, "mean_absolute_difference_in_changes_between_members_as_percent_of_their_mean_size": 4.9}, "RPBE against r²SCAN+rVV10": {"on_each_member's_sign": {"agree": 2, "disagree": 0}, "on_each_pair's_order": {"agree": 1, "disagree": 0}, "mean_difference": -1.46, "mean_absolute_difference_as_percent_of_the_mean_size": 33.2, "mean_absolute_difference_in_changes_between_members_as_percent_of_their_mean_size": 26.2}}}, {"quantity": "the energy of the whole removal from the bulk crystal, in eV", "methods_and_checks": ["A model of a step in thermal atomic layer etching. Materials and reagents are varied systematically, so this pair needn't be a known or workable etch. Each value is the energy of its equation's right side less the left, so a large positive one is a very unfavourable step. What isn't in square brackets is a gas. Each gas is the one written molecule, though some would condense or form dimers, as those of Al and Ga do strongly. Plane-wave PAW DFT, with no zero-point terms. Learned potentials proposed the structures, r²SCAN+rVV10 converged them, and any other method is a single point on those. RPBE has no dispersion term, so can put a state that dispersion binds, as it does a large adsorbed molecule, far too high. This sort of step hasn't been checked against measurements on surfaces. With two or more ligands on the atom, one search alone can miss a far lower form. "], "members": [{"member": "1", "note": "[Mg's share of the crystal] + NH₃ → MgF₂(NH₃).", "r²SCAN+rVV10": 3.09, "HSE06-D3(BJ)": 2.99, "rev-vdW-DF2": 2.65, "RPBE": 2.0, "ωB97M-V": 2.95}, {"member": "2", "note": "[Mg's share of the crystal] + 2 NH₃ → MgF₂(NH₃)₂.", "r²SCAN+rVV10": 2.06, "HSE06-D3(BJ)": 2.0, "rev-vdW-DF2": 1.73, "RPBE": 1.24, "ωB97M-V": 1.97}], "agreement": {"margin": 0.03, "all methods but RPBE": {"on_each_member's_sign": {"agree": 2, "disagree": 0}, "on_each_pair's_order": {"agree": 1, "disagree": 0}}, "all methods": {"on_each_member's_sign": {"agree": 2, "disagree": 0}, "on_each_pair's_order": {"agree": 1, "disagree": 0}}, "HSE06-D3(BJ) against r²SCAN+rVV10": {"on_each_member's_sign": {"agree": 2, "disagree": 0}, "on_each_pair's_order": {"agree": 1, "disagree": 0}, "mean_difference": -0.08, "mean_absolute_difference_as_percent_of_the_mean_size": 3.1, "mean_absolute_difference_in_changes_between_members_as_percent_of_their_mean_size": 3.9}, "rev-vdW-DF2 against r²SCAN+rVV10": {"on_each_member's_sign": {"agree": 2, "disagree": 0}, "on_each_pair's_order": {"agree": 1, "disagree": 0}, "mean_difference": -0.385, "mean_absolute_difference_as_percent_of_the_mean_size": 15.0, "mean_absolute_difference_in_changes_between_members_as_percent_of_their_mean_size": 10.7}, "ωB97M-V against r²SCAN+rVV10": {"on_each_member's_sign": {"agree": 2, "disagree": 0}, "on_each_pair's_order": {"agree": 1, "disagree": 0}, "mean_difference": -0.115, "mean_absolute_difference_as_percent_of_the_mean_size": 4.5, "mean_absolute_difference_in_changes_between_members_as_percent_of_their_mean_size": 4.9}, "RPBE against r²SCAN+rVV10": {"on_each_member's_sign": {"agree": 2, "disagree": 0}, "on_each_pair's_order": {"agree": 1, "disagree": 0}, "mean_difference": -0.955, "mean_absolute_difference_as_percent_of_the_mean_size": 37.1, "mean_absolute_difference_in_changes_between_members_as_percent_of_their_mean_size": 26.2}}}]}